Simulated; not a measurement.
{"formula": "Li3CmSe3", "space_group": "R-3", "property": "altermagnetism and spin splitting", "method": {"name": "r²SCAN", "program": "dft", "known_error": "Its classing of a given order agreed with a second analysis for all 137 antiferromagnets in our tests, so it is as sure as the calculated order and structure."}, "notes": ["The values leave out spin–orbit coupling.", "The remaining notes are on the crystal's structure and ground state.", "Nearly all the compounds of Cm from which the hull is built are copies of like elements' compounds, so a missing competing phase is likelier than usual.", "The gap in r²SCAN is typically 20 to 30% too narrow, by our tests.", "With spin–orbit coupling a gap in r²SCAN is usually too narrow, so it needn't be nearer the real one than the gap without.", "r²SCAN can choose the wrong magnetic order, or give one to a crystal that really has none."], "structure": {"cell": {"a": 7.365, "c": 20.46}, "sites": [["Li", "18f", 0.0088, 0.3091, 0.122], ["Cm", "6c", 0, 0, 0.3338], ["Se", "18f", 0.0039, 0.3613, 0.9159]], "relaxed_in": "r²SCAN", "starting_structure": "a guess, made by putting other elements into another crystal's structure, with its cell estimated from like compounds, by learned potentials and a fit to DFT's volumes"}, "values": {"is_altermagnet": false, "largest_spin_moment_within_a_sphere_μB": 6.75}, "ground_state": {"method": "r²SCAN", "program": "dft", "energy_above_hull_meV_per_atom": 15, "magnetic_order": "antiferromagnetic"}, "notes_on_the_results": {"notes": ["In the calculated order, spins are opposed in all of the Cm–Cm pairs at 4.25 Å. The real crystal's pattern can be another.", "It isn't an altermagnet, since an inversion takes one spin's atoms to the other's, which makes the two spins' bands the same at every k-point. None of the orders that were searched is one."]}}